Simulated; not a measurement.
{"material": "R-3m PdCoO₂(0001) on P4/mmm Ca₃BN₃(110)", "family": "metals on semiconductors and insulators", "design": {"substrate": "Ca3BN3", "film": "PdCoO2", "fit": 1}, "method": "One abrupt interface between two stoichiometric slabs in vacuum, at 0 K, with the film strained to the substrate. Indices are on the axes of each space group's standard setting. Each crystal was relaxed beforehand in r²SCAN+rVV10 in VASP. The learned potential PET-MAD ranked its faces and endings, and with D3 chose the arrangement, and but for magnetic metals and some other magnets set the film's thinning and inner displacements and each slab's far face, which DFT holds as they are. r²SCAN+rVV10 in our DFT code (PAW, 480 eV, dipole correction) relaxed up to 6 Å on each side of the interface, and the same atoms of each slab alone, for up to three pairs of endings. The values are those of the pair with the highest work of separation less the cost of its two cuts, which is the potential's less what the bare slabs gain in DFT. Band edges are those of the unstrained bulk crystals in HSE06, plus any spin–orbit shift from r²SCAN in VASP, lined up by the atoms' potentials in each slab's middle, and followed to the interface along any field there.", "check_against_measurements": {"summary": "The barriers were compared with published measurements on 249 pairs, whatever face was measured and with a pair's two barriers related by its measured gap, and were 0.45 eV off for electrons and 0.53 for holes (root mean square), with the largest misses on wide gaps. Their differences between two substrates under one metal beat predicting none, though for electrons only narrowly without the gaps of over 5 eV, but those between two metals on one substrate didn't: they were 0.44 eV off against 0.38, though 70% of those measured at 0.2 eV or more had the right sign. The works were compared with those of 62 pairs, mostly from liquid drops on ceramics or glass and then raised by 28% (the median by which the solid metals' calculated surface energies exceed their liquids' measured surface tensions), and were 0.76 J/m² too high on average, most of all on nitrides, SiC and diamond, and their differences were worse than predicting none (1.04 against 0.54 J/m²). The dipole is unchecked. Where two metals' barriers were calculated to differ by 0.65 eV or more, the measured difference was typically a third of that, so a ranking of metals is the calculation's, and may not hold in real contacts. The 25 electron barriers that were calculated at 0.6 eV or less, with 1.5 eV or more for holes, were 0.5 eV too low on average. About a fifth of the library was added after this comparison: most of its magnets, ordered alloys and semimetals, every crystal of over 24 atoms, and those with Pr, Nd or a noble gas. Eleven electron barriers with those metals, seven of them Cr's, were then 0.77 eV off, or 0.43 without Cr on BN, which was 2.2 eV too low. Three more were stopped unfinished.", "properties": {"electron barrier": {"bar": "missed, with an error in a change of substrate of 0.63 eV, against a bar of 0.40 and 1.31 for predicting no change", "least_change_taken_as_resolved": "0.65 eV"}, "hole barrier": {"bar": "missed, with an error in a change of substrate of 0.80 eV, against a bar of 0.40 and 1.71 for predicting no change", "least_change_taken_as_resolved": "0.8 eV"}}, "failed": {"a barrier's change between two metals on one substrate": "an error of 0.44 eV, against a bar of 0.40 and 0.38 for predicting no change", "work of separation": "an error in a change of 1.04 J/m², against a bar of 0.45 and 0.54 for predicting no change"}}, "known_limit": "Against measurements of liquid metals on crystals with a gap, this method's works of separation did worse than predicting no change. They are those of ideal, clean faces, and can be many times the measured ones, above all on diamond, SiC and nitrides.", "warnings": ["Nothing tests how far the two crystals would react in time, or whether this interface could be grown. Other faces, endings or oxygen contents can give very different values."], "caution": "Some of these results are doubtful; see the notes after them.", "substrate": {"formula": "Ca3BN3", "space_group": "P4/mmm", "lattice_lengths_A": [3.545, 3.545, 8.099], "face": "(110)", "cells_in_the_ending": 1, "outer_planes_before_relaxing": "Ca₃BN₃, Ca₃BN₃ at 2.5 Å", "on_the_relaxed_bare_face": "each element's outermost atom lies at a depth of 0.0 Å for Ca, 0.0 Å for B and 0.1 Å for N", "hse06_gap_eV": 1.29, "r2scan_rvv10_gap_without_spin_orbit_coupling_eV": 0.79, "spin_orbit_coupling_included": false, "bare_ionisation_energy_eV": 2.98, "bare_electron_affinity_eV": 1.68}, "film": {"formula": "PdCoO2", "space_group": "R-3m", "lattice_lengths_A": [2.817, 2.817, 17.74], "face": "(0001)", "cells_in_the_ending": 1, "outer_planes_before_relaxing": "Pd, O at 2.0 Å, Co at 3.0 Å", "on_the_relaxed_bare_face": "each element's outermost atom lies at a depth of 0.0 Å for Pd, 2.1 Å for O and 3.0 Å for Co", "note": "The lattice lengths are the unstrained crystal's, and the bare levels the strained film's.", "bare_work_function_eV": 4.56}, "fit": "6 cells of PdCoO₂(0001) on 1 of Ca₃BN₃(110), with [10-10] along [1-10], in 40.6 Å² and 111 atoms; the film is strained by +2.7% and −4.2% in the plane and +0.5% along its normal", "values": {"electron_barrier_eV": -0.04, "hole_barrier_eV": 1.33, "work_of_separation_J_per_m2": 2.48, "shortest_distance_across_A": 2.21, "interface_dipole_eV": 2.91}, "standard_errors": {"electron_barrier_eV": 0.2, "hole_barrier_eV": 0.2, "interface_dipole_eV": 0.2}, "definitions": {"electron_barrier_eV": "The substrate's conduction edge less the Fermi level.", "hole_barrier_eV": "The Fermi level less the substrate's valence edge.", "work_of_separation_J_per_m2": "The energy to part the interface into two relaxed slabs, with the film still strained.", "shortest_distance_across_A": "The shortest distance between an atom of the substrate and one of the film.", "interface_dipole_eV": "How far joining raises the film's levels against the substrate's, from where a common vacuum level puts them.", "standard_errors": "Rough allowances for tied endings, a field in a slab, charge in r²SCAN's bands or a semimetal's gap on the k-mesh. They aren't statistical, and leave out the method's own error."}, "search": ["the learned potential PET-MAD, with D3's dispersion, relaxed 32 placings of 2 pairs of endings, and has a work of separation of 2.47 J/m² for this one", "Ca₃BN₃ ends, before relaxing and in one cell of its face, in Ca₃BN₃, Ca₃BN₃ at 2.5 Å", "PdCoO₂ ends, before relaxing and in one cell of its face, in Pd, O at 2.0 Å, Co at 3.0 Å"], "other_endings": ["in the same DFT with PdCoO₂ ending in O, Co at 1.0 Å, O at 1.9 Å, which ranks 0.09 J/m² behind: electron barrier 1.31 eV, hole barrier −0.02 eV, dipole +4.93 eV and work of separation 2.42 J/m², with a bare work function of 7.93 eV for PdCoO₂ and O–Ca nearest across (its joined cell's furthest atom, of Ca, moved 0.48 Å; less sure, for charge in r²SCAN's own bands and a negative barrier)"], "bonding": "shortest distance across 2.21 Å (Pd–N, the film's atom first); contacts within 1.17 times their covalent radii and 0.7 Å of both atoms' shortest: Pd–N 12.3 per nm² at 2.21–2.27 Å, Pd–B 7.4 per nm² at 2.38–2.39 Å, Pd–Ca 17.2 per nm² at 2.62–2.89 Å", "structure": {"cell_A": [[5.013, 0.0, 0.0], [0.0, 8.099, 0.0], [0.0, 0.0, 46.08]], "symbols": "Ca Ca Ca B N N N Ca Ca Ca B N N N Ca Ca Ca B N N N Ca Ca Ca B N N N Ca Ca Ca B N N N Ca Ca Ca B N N N Ca Ca Ca B N N N Ca Ca Ca B N N N Ca Ca Ca B N N N O Co O Pd O Co O Pd O Co O Pd O Co O Pd O Co O Pd O Co O Pd O Co O Pd O Co O Pd O Co O Pd O Co O Pd O Co O Pd O Co O Pd", "substrate_atoms": 63, "positions_from_the_learned_potential_A": [[0.0, 8.1, 7.12], [2.51, 2.19, 6.98], [2.51, 5.9, 6.98], [5.01, 4.04, 6.99], [2.5, 8.09, 7.09], [5.01, 2.69, 7.03], [0.0, 5.39, 7.04], [2.51, 8.1, 9.54], [0.0, 2.27, 9.49], [0.0, 5.83, 9.49], [2.51, 4.05, 9.49], [0.0, 8.1, 9.5], [2.5, 2.71, 9.5], [2.51, 5.39, 9.5], [0.0, 0.0, 12.0], [2.51, 2.25, 12.0], [2.51, 5.85, 12.0], [0.0, 4.05, 12.0], [2.51, 0.0, 12.0], [0.0, 2.7, 12.0], [0.0, 5.4, 12.0], [2.51, 0.0, 14.51], [0.0, 2.25, 14.51], [0.0, 5.85, 14.51], [2.51, 4.05, 14.51], [0.0, 0.0, 14.51], [2.51, 2.7, 14.51], [2.51, 5.4, 14.51], [0.0, 0.0, 17.01], [2.51, 2.25, 17.01], [2.51, 5.85, 17.01], [0.0, 4.05, 17.01], [2.51, 0.0, 17.01], [0.0, 2.7, 17.01], [0.0, 5.4, 17.01], [2.51, 0.0, 19.52], [0.0, 2.25, 19.52], [0.0, 5.85, 19.52], [2.51, 4.05, 19.52], [0.0, 0.0, 19.52], [2.51, 2.7, 19.52], [2.51, 5.4, 19.52], [0.0, 0.0, 22.03], [2.51, 2.25, 22.03], [2.51, 5.85, 22.03], [0.0, 4.05, 22.03], [2.51, 0.0, 22.03], [0.0, 2.7, 22.03], [0.0, 5.4, 22.03], [2.5, 0.0, 24.37], [0.0, 2.29, 24.56], [0.01, 5.81, 24.56], [2.52, 4.05, 24.51], [5.0, 8.1, 24.65], [2.52, 2.7, 24.51], [2.52, 5.4, 24.51], [4.9, 8.1, 27.01], [2.48, 2.33, 27.01], [2.48, 5.76, 27.01], [5.0, 4.05, 27.23], [2.52, 0.0, 27.69], [0.06, 2.69, 27.0], [0.06, 5.41, 27.0], [4.8, 4.06, 39.1], [0.64, 2.71, 38.22], [1.51, 1.36, 37.22], [1.5, 1.35, 35.25], [1.5, 1.36, 33.26], [4.85, 4.05, 32.26], [0.71, 2.7, 31.27], [0.5, 2.69, 29.19], [4.8, 6.76, 39.1], [0.64, 5.41, 38.22], [1.51, 4.06, 37.22], [1.5, 4.05, 35.25], [1.47, 4.06, 33.25], [4.87, 6.74, 32.3], [0.7, 5.4, 31.27], [0.5, 5.41, 29.19], [2.29, 5.41, 39.1], [3.15, 4.06, 38.22], [4.02, 2.71, 37.22], [4.01, 2.7, 35.25], [4.0, 2.72, 33.26], [2.35, 5.39, 32.29], [3.2, 4.05, 31.35], [3.02, 4.05, 29.19], [4.8, 1.36, 39.1], [0.64, 0.01, 38.22], [1.51, 6.76, 37.22], [1.5, 6.75, 35.25], [1.5, 6.76, 33.26], [4.87, 1.37, 32.3], [0.7, 0.01, 31.36], [1.03, 0.01, 29.37], [2.29, 0.01, 39.1], [3.15, 6.76, 38.22], [4.02, 5.41, 37.22], [4.01, 5.4, 35.25], [3.99, 5.39, 33.26], [2.37, 0.0, 32.31], [3.26, 6.71, 31.37], [3.25, 6.84, 29.36], [2.29, 2.71, 39.1], [3.15, 1.36, 38.22], [4.02, 0.01, 37.22], [4.01, 0.0, 35.25], [4.01, 0.01, 33.27], [2.35, 2.72, 32.29], [3.26, 1.4, 31.37], [3.25, 1.26, 29.36]], "relaxed_positions_A": [[0.0, 8.1, 7.12], [2.51, 2.19, 6.98], [2.51, 5.9, 6.98], [5.01, 4.04, 6.99], [2.5, 8.09, 7.09], [5.01, 2.69, 7.03], [0.0, 5.39, 7.04], [2.51, 8.1, 9.54], [0.0, 2.27, 9.49], [0.0, 5.83, 9.49], [2.51, 4.05, 9.49], [0.0, 8.1, 9.5], [2.5, 2.71, 9.5], [2.51, 5.39, 9.5], [0.0, 0.0, 12.0], [2.51, 2.25, 12.0], [2.51, 5.85, 12.0], [0.0, 4.05, 12.0], [2.51, 0.0, 12.0], [0.0, 2.7, 12.0], [0.0, 5.4, 12.0], [2.51, 0.0, 14.51], [0.0, 2.25, 14.51], [0.0, 5.85, 14.51], [2.51, 4.05, 14.51], [0.0, 0.0, 14.51], [2.51, 2.7, 14.51], [2.51, 5.4, 14.51], [0.0, 0.0, 17.01], [2.51, 2.25, 17.01], [2.51, 5.85, 17.01], [0.0, 4.05, 17.01], [2.51, 0.0, 17.01], [0.0, 2.7, 17.01], [0.0, 5.4, 17.01], [2.51, 0.0, 19.52], [0.0, 2.25, 19.52], [0.0, 5.85, 19.52], [2.51, 4.05, 19.52], [0.0, 0.0, 19.52], [2.51, 2.7, 19.52], [2.51, 5.4, 19.52], [0.0, 0.0, 22.03], [2.51, 2.25, 22.03], [2.51, 5.85, 22.03], [0.0, 4.05, 22.03], [2.51, 0.0, 22.03], [0.0, 2.7, 22.03], [0.0, 5.4, 22.03], [2.48, 0.0, 24.42], [-0.01, 2.29, 24.6], [-0.01, 5.81, 24.6], [2.51, 4.05, 24.48], [4.98, 8.1, 24.59], [2.51, 2.7, 24.47], [2.51, 5.4, 24.47], [4.87, 8.1, 27.02], [2.45, 2.36, 27.01], [2.45, 5.74, 27.01], [4.79, 4.05, 27.35], [2.46, 0.0, 27.61], [0.04, 2.7, 26.97], [0.03, 5.4, 26.97], [4.83, 4.06, 39.09], [0.67, 2.71, 38.21], [1.54, 1.36, 37.21], [1.53, 1.35, 35.24], [1.52, 1.36, 33.24], [4.88, 4.05, 32.25], [0.74, 2.7, 31.25], [0.54, 2.67, 29.15], [4.83, 6.76, 39.09], [0.67, 5.41, 38.21], [1.54, 4.06, 37.21], [1.53, 4.05, 35.24], [1.5, 4.05, 33.24], [4.89, 6.74, 32.28], [0.74, 5.4, 31.25], [0.54, 5.43, 29.15], [2.32, 5.41, 39.09], [3.18, 4.06, 38.21], [4.05, 2.71, 37.21], [4.03, 2.7, 35.24], [4.02, 2.72, 33.25], [2.38, 5.39, 32.27], [3.23, 4.05, 31.3], [3.18, 4.05, 29.1], [4.83, 1.36, 39.09], [0.67, 0.01, 38.21], [1.54, 6.76, 37.21], [1.53, 6.75, 35.24], [1.52, 6.75, 33.24], [4.89, 1.37, 32.28], [0.72, 0.0, 31.33], [1.08, 0.0, 29.34], [2.32, 0.01, 39.09], [3.18, 6.76, 38.21], [4.05, 5.41, 37.21], [4.03, 5.4, 35.24], [4.02, 5.39, 33.25], [2.39, 0.0, 32.29], [3.27, 6.72, 31.34], [3.28, 6.84, 29.31], [2.32, 2.71, 39.09], [3.18, 1.36, 38.21], [4.05, 0.01, 37.21], [4.03, 0.0, 35.24], [4.03, 0.0, 33.25], [2.38, 2.72, 32.27], [3.27, 1.39, 31.34], [3.28, 1.27, 29.31]], "largest_force_eV_per_A": 0.067}, "notes_on_the_results": {"warnings": ["The Fermi level has reached r²SCAN's own conduction band, whose carriers hold it back, so the barriers are less sure. The edges are read just behind the relaxed atoms.", "A negative barrier's size isn't reliable, since the edges were corrected after the charge had settled, and the k-mesh misses the band's extremum. It means that there is little or no barrier, and that the other is about the gap."]}, "run_times": ["structure search with the learned potential PET-MAD and D3 (111 atoms): 138 s on 16 vCPUs (Intel Xeon).", "r²SCAN+rVV10 potentials and edges of a bulk crystal in our DFT code (7 atoms): 4 s on 16 vCPUs (AMD EPYC).", "HSE06 band edges of a bulk crystal in our DFT code (7 atoms): 16 s on 16 vCPUs (Intel Xeon).", "r²SCAN+rVV10 relaxation of a slab in our DFT code, 5 runs (48 to 111 atoms): 39 to 324 s each on 16 vCPUs (AMD EPYC).", "r²SCAN+rVV10 single point of a slab in our DFT code, 5 runs (48 to 111 atoms): 36 to 298 s each on 16 vCPUs (AMD EPYC, Intel Xeon)."]}